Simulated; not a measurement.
{"material": "P6₂22 NbSi₂(10-11) on R-3m KLuS₂(0001)", "family": "metals on semiconductors and insulators", "design": {"substrate": "KLuS2", "film": "NbSi2", "fit": 1}, "method": "One abrupt interface between two stoichiometric slabs in vacuum, at 0 K, with the film strained to the substrate. Indices are on the axes of each space group's standard setting. Each crystal was relaxed beforehand in r²SCAN+rVV10 in VASP. The learned potential PET-MAD ranked its faces and endings, and with D3 chose the arrangement, and but for magnetic metals and some other magnets set the film's thinning and inner displacements and each slab's far face, which DFT holds as they are. r²SCAN+rVV10 in our DFT code (PAW, 480 eV, dipole correction) relaxed up to 6 Å on each side of the interface, and the same atoms of each slab alone, for up to three pairs of endings. The values are those of the pair with the highest work of separation less the cost of its two cuts, which is the potential's less what the bare slabs gain in DFT. Band edges are those of the unstrained bulk crystals in HSE06, plus any spin–orbit shift from r²SCAN in VASP, lined up by the atoms' potentials in each slab's middle, and followed to the interface along any field there.", "check_against_measurements": {"summary": "The barriers were compared with published measurements on 249 pairs, whatever face was measured and with a pair's two barriers related by its measured gap, and were 0.45 eV off for electrons and 0.53 for holes (root mean square), with the largest misses on wide gaps. Their differences between two substrates under one metal beat predicting none, though for electrons only narrowly without the gaps of over 5 eV, but those between two metals on one substrate didn't: they were 0.44 eV off against 0.38, though 70% of those measured at 0.2 eV or more had the right sign. The works were compared with those of 62 pairs, mostly from liquid drops on ceramics or glass and then raised by 28% (the median by which the solid metals' calculated surface energies exceed their liquids' measured surface tensions), and were 0.76 J/m² too high on average, most of all on nitrides, SiC and diamond, and their differences were worse than predicting none (1.04 against 0.54 J/m²). The dipole is unchecked. Where two metals' barriers were calculated to differ by 0.65 eV or more, the measured difference was typically a third of that, so a ranking of metals is the calculation's, and may not hold in real contacts. The 25 electron barriers that were calculated at 0.6 eV or less, with 1.5 eV or more for holes, were 0.5 eV too low on average. About a fifth of the library was added after this comparison: most of its magnets, ordered alloys and semimetals, every crystal of over 24 atoms, and those with Pr, Nd or a noble gas. Eleven electron barriers with those metals, seven of them Cr's, were then 0.77 eV off, or 0.43 without Cr on BN, which was 2.2 eV too low. Three more were stopped unfinished.", "properties": {"electron barrier": {"bar": "missed, with an error in a change of substrate of 0.63 eV, against a bar of 0.40 and 1.31 for predicting no change", "least_change_taken_as_resolved": "0.65 eV"}, "hole barrier": {"bar": "missed, with an error in a change of substrate of 0.80 eV, against a bar of 0.40 and 1.71 for predicting no change", "least_change_taken_as_resolved": "0.8 eV"}}, "failed": {"a barrier's change between two metals on one substrate": "an error of 0.44 eV, against a bar of 0.40 and 0.38 for predicting no change", "work of separation": "an error in a change of 1.04 J/m², against a bar of 0.45 and 0.54 for predicting no change"}}, "known_limit": "Against measurements of liquid metals on crystals with a gap, this method's works of separation did worse than predicting no change. They are those of ideal, clean faces, and can be many times the measured ones, above all on diamond, SiC and nitrides. Where our DFT code holds a lanthanide's 4f shell in the core, it uses pslibrary's PAW files with an added f projector. That projector was set by agreement with VASP, so a repeat in VASP isn't wholly independent.", "warnings": ["The 4f electrons of Lu are held in the core, as for a trivalent atom, by pslibrary's PAW files with an added f projector that was set by agreement with VASP.", "Nothing tests how far the two crystals would react in time, or whether this interface could be grown. Other faces, endings or oxygen contents can give very different values."], "caution": "Some of these results are doubtful; see the notes after them.", "substrate": {"formula": "KLuS2", "space_group": "R-3m", "lattice_lengths_A": [3.928, 3.928, 21.756], "face": "(0001)", "cells_in_the_ending": 2, "outer_planes_before_relaxing": "K, S₂ at 2.2 Å", "on_the_relaxed_bare_face": "each element's outermost atom lies at a depth of 0.0 Å for K, 1.8 Å for S and 3.3 Å for Lu", "hse06_gap_eV": 3.28, "r2scan_rvv10_gap_without_spin_orbit_coupling_eV": 2.74, "spin_orbit_coupling_included": true, "bare_ionisation_energy_eV": 2.1, "bare_electron_affinity_eV": -1.18}, "film": {"formula": "NbSi2", "space_group": "P6_222", "lattice_lengths_A": [4.785, 4.785, 6.576], "face": "(10-11)", "cells_in_the_ending": 1, "outer_planes_before_relaxing": "Si, Si at 0.7 Å, NbSi at 1.2 Å, Nb at 1.8 Å (the cut goes through a plane of Si₂, and leaves it partly filled, with Si)", "on_the_relaxed_bare_face": "each element's outermost atom lies at a depth of 0.0 Å for Si and 1.0 Å for Nb", "note": "The lattice lengths are the unstrained crystal's, and the bare levels the strained film's.", "bare_work_function_eV": 4.68}, "fit": "3 cells of NbSi₂(10-11) on 8 of KLuS₂(0001), with [11-2-3] along [11-20], in 106.9 Å² and 204 atoms; the film is strained by −0.7% and −3.5% in the plane and +1.0% along its normal", "values": {"electron_barrier_eV": 3.06, "hole_barrier_eV": 0.22, "work_of_separation_J_per_m2": 0.35, "shortest_distance_across_A": 3.22, "interface_dipole_eV": 2.8}, "standard_errors": {"electron_barrier_eV": 0.2, "hole_barrier_eV": 0.2, "interface_dipole_eV": 0.2}, "definitions": {"electron_barrier_eV": "The substrate's conduction edge less the Fermi level.", "hole_barrier_eV": "The Fermi level less the substrate's valence edge.", "work_of_separation_J_per_m2": "The energy to part the interface into two relaxed slabs, with the film still strained.", "shortest_distance_across_A": "The shortest distance between an atom of the substrate and one of the film.", "interface_dipole_eV": "How far joining raises the film's levels against the substrate's, from where a common vacuum level puts them.", "standard_errors": "Rough allowances for tied endings, a field in a slab, charge in r²SCAN's bands or a semimetal's gap on the k-mesh. They aren't statistical, and leave out the method's own error."}, "search": ["the learned potential PET-MAD, with D3's dispersion, relaxed 48 placings of 3 pairs of endings, and has a work of separation of 0.61 J/m² for this one", "KLuS₂(0001) is made neutral by a partly filled outer plane, and ends, before relaxing and in 2 cells of its face, in K, S₂ at 2.2 Å", "NbSi₂ ends, before relaxing and in one cell of its face, in Si, Si at 0.7 Å, NbSi at 1.2 Å, Nb at 1.8 Å (the cut goes through a plane of Si₂, and leaves it partly filled, with Si)", "NbSi₂ is chiral, and the search may have laid it in either hand"], "other_endings": ["in the same DFT with NbSi₂ ending in Si₂, Si at 0.7 Å, NbSi at 1.2 Å, Nb at 1.8 Å, which ranks 0.12 J/m² behind: electron barrier 3.06 eV, hole barrier 0.23 eV, dipole +3.09 eV and work of separation 0.40 J/m², with a bare work function of 4.96 eV for NbSi₂ and Si–K nearest across (its joined cell's furthest atom, of K, moved 2.38 Å; less sure, for charge in r²SCAN's own bands, states deep in a bare slab's gap, a rearranged joined cell and a rearranged bare slab)", "in the same DFT with NbSi₂ ending in Si, NbSi at 0.5 Å, Nb at 1.1 Å, NbSi at 1.7 Å, which ranks 0.15 J/m² behind: electron barrier 3.05 eV, hole barrier 0.23 eV, dipole +2.62 eV and work of separation 0.34 J/m², with a bare work function of 4.49 eV for NbSi₂ and Si–K nearest across (its joined cell's furthest atom, of K, moved 0.33 Å; less sure, for charge in r²SCAN's own bands and states deep in a bare slab's gap)"], "bonding": "shortest distance across 3.22 Å (Si–K, the film's atom first); contacts within 1.17 times their covalent radii and 0.7 Å of both atoms' shortest: Si–K 3.7 per nm² at 3.22–3.41 Å, Nb–K 0.9 per nm² at 3.70 Å", "structure": {"cell_A": [[3.928, -6.804, 0.0], [13.749, 3.402, 0.0], [0.0, 0.0, 50.4]], "symbols": "K S S Lu Lu S S K K S S Lu Lu S S K K S S Lu Lu S S K K S S Lu Lu S S K K S S Lu Lu S S K K S S Lu Lu S S K K S S Lu Lu S S K K S S Lu Lu S S K K S S Lu Lu S S K K S S Lu Lu S S K K S S Lu Lu S S K K S S Lu Lu S S K Si Si Si Nb Nb Nb Si Si Si Si Si Si Nb Nb Nb Si Si Si Si Si Si Nb Nb Nb Si Si Si Si Si Si Nb Nb Nb Si Si Si Si Si Si Nb Nb Nb Si Si Si Si Si Si Nb Nb Nb Si Si Si Si Si Si Nb Nb Nb Si Si Si Si Si Si Nb Nb Nb Si Si Si Si Si Si Nb Nb Nb Si Si Si Si Si Si Nb Nb Nb Si Si Si Si Si Si Nb Nb Nb Si Si Si Si Si Si Nb Nb Nb Si Si Si", "substrate_atoms": 96, "positions_from_the_learned_potential_A": [[5.87, -3.42, 6.54], [3.92, -4.54, 8.43], [7.86, -4.53, 8.42], [7.87, -2.26, 9.87], [5.87, -5.68, 9.9], [5.9, -3.4, 11.35], [9.81, -3.41, 11.35], [7.86, -4.54, 13.48], [3.93, -4.54, 13.48], [5.89, -5.67, 15.65], [7.86, -2.27, 15.65], [9.82, -3.4, 17.1], [5.89, -3.4, 17.1], [7.86, -4.54, 18.56], [3.93, -4.54, 18.56], [7.86, -2.27, 20.73], [5.89, -5.67, 20.73], [5.89, -3.4, 22.81], [9.82, -3.41, 22.82], [3.93, -4.53, 24.31], [7.87, -4.54, 24.34], [7.85, -2.26, 25.74], [5.89, -5.67, 25.75], [5.8, -3.33, 27.71], [3.91, -0.01, 6.54], [1.96, -1.14, 8.43], [5.89, -1.13, 8.42], [5.9, 1.14, 9.87], [3.91, -2.28, 9.9], [3.94, 0.01, 11.35], [7.85, -0.0, 11.35], [5.89, -1.13, 13.48], [1.96, -1.13, 13.48], [3.93, -2.27, 15.65], [5.89, 1.13, 15.65], [7.86, 0.0, 17.1], [3.93, 0.0, 17.1], [5.89, -1.13, 18.56], [1.96, -1.13, 18.56], [5.89, 1.13, 20.73], [3.93, -2.27, 20.73], [3.91, -0.0, 22.82], [7.86, -0.0, 22.81], [1.93, -1.14, 24.33], [5.9, -1.12, 24.32], [5.87, 1.11, 25.75], [3.9, -2.26, 25.72], [3.86, -0.1, 27.9], [11.76, -0.01, 6.54], [9.81, -1.14, 8.43], [13.75, -1.13, 8.42], [13.76, 1.14, 9.87], [11.76, -2.28, 9.9], [11.79, 0.01, 11.35], [15.7, -0.0, 11.35], [13.75, -1.13, 13.48], [9.82, -1.13, 13.48], [11.78, -2.27, 15.65], [13.75, 1.13, 15.65], [15.71, 0.0, 17.1], [11.78, 0.0, 17.1], [13.75, -1.13, 18.56], [9.82, -1.13, 18.56], [13.75, 1.13, 20.73], [11.78, -2.27, 20.73], [11.77, -0.01, 22.8], [1.97, -3.39, 22.8], [9.8, -1.16, 24.33], [13.76, -1.12, 24.29], [13.72, 1.13, 25.72], [11.8, -2.28, 25.73], [11.69, -0.04, 27.75], [13.73, -3.42, 6.54], [11.78, -4.54, 8.43], [11.79, 2.27, 8.42], [15.72, -2.26, 9.87], [9.8, 1.12, 9.9], [13.76, -3.4, 11.35], [13.74, 3.4, 11.35], [11.78, 2.27, 13.48], [11.78, -4.54, 13.48], [9.82, 1.13, 15.65], [15.71, -2.27, 15.65], [17.68, -3.4, 17.1], [13.75, -3.4, 17.1], [11.78, 2.27, 18.56], [11.78, -4.54, 18.56], [15.71, -2.27, 20.73], [9.82, 1.13, 20.73], [13.73, -3.41, 22.81], [3.94, -6.8, 22.8], [11.75, -4.56, 24.34], [11.8, 2.27, 24.28], [15.74, -2.25, 25.67], [9.82, 1.13, 25.71], [13.94, -3.4, 27.63], [11.22, 0.31, 43.86], [12.85, -1.41, 43.48], [12.22, -4.22, 42.9], [8.87, 0.11, 42.84], [10.6, -2.33, 42.32], [10.78, 2.44, 41.73], [11.37, 0.01, 41.52], [13.06, -2.48, 41.24], [9.13, -1.24, 40.55], [8.61, 1.21, 40.55], [10.92, -3.79, 39.95], [11.15, 1.16, 39.38], [11.64, -1.38, 39.36], [13.39, -3.88, 38.79], [8.96, -0.16, 38.22], [9.55, -2.63, 38.17], [7.31, 1.7, 37.68], [11.88, -2.75, 37.04], [11.37, -0.31, 37.01], [9.77, 1.5, 36.4], [9.32, -1.52, 35.89], [14.39, -2.88, 35.84], [7.63, 0.28, 35.27], [11.71, -1.66, 34.7], [12.32, -4.17, 34.68], [10.05, 0.18, 34.13], [10.72, 2.52, 33.51], [9.54, -2.96, 33.49], [12.52, 0.01, 32.87], [12.1, -3.02, 32.55], [8.61, 1.3, 32.33], [10.38, -1.28, 31.75], [14.49, -3.17, 31.25], [11.03, 1.14, 31.17], [12.79, -1.11, 30.67], [12.03, -3.35, 30.22], [6.63, -0.83, 43.86], [8.27, -2.54, 43.48], [7.64, -5.35, 42.9], [4.29, -1.02, 42.84], [6.02, -3.46, 42.32], [6.2, 1.31, 41.73], [6.79, -1.13, 41.52], [8.48, -3.61, 41.24], [4.55, -2.38, 40.55], [4.02, 0.08, 40.55], [6.34, -4.92, 39.95], [6.56, 0.02, 39.38], [7.06, -2.52, 39.36], [8.8, -5.01, 38.79], [4.38, -1.29, 38.22], [4.97, -3.77, 38.17], [2.73, 0.57, 37.68], [7.3, -3.89, 37.04], [6.78, -1.45, 37.01], [5.18, 0.37, 36.4], [4.74, -2.65, 35.89], [9.81, -4.02, 35.84], [3.05, -0.85, 35.27], [7.13, -2.79, 34.69], [7.73, -5.31, 34.68], [5.47, -0.95, 34.12], [6.14, 1.39, 33.5], [4.95, -4.09, 33.49], [7.94, -1.14, 32.85], [7.51, -4.17, 32.56], [4.04, 0.17, 32.31], [5.8, -2.43, 31.74], [9.89, -4.3, 31.23], [6.47, 0.01, 31.15], [8.19, -2.13, 30.57], [7.48, -4.43, 30.23], [2.05, -1.96, 43.86], [3.69, -3.67, 43.48], [16.81, -3.08, 42.9], [13.45, 1.25, 42.84], [15.19, -1.19, 42.32], [1.62, 0.18, 41.73], [2.21, -2.26, 41.52], [3.9, -4.74, 41.24], [13.71, -0.11, 40.55], [13.19, 2.35, 40.55], [15.5, -2.66, 39.95], [1.98, -1.11, 39.38], [2.47, -3.65, 39.36], [4.22, -6.14, 38.79], [13.54, 0.97, 38.22], [14.13, -1.5, 38.17], [11.89, 2.84, 37.68], [16.47, -1.62, 37.04], [2.2, -2.58, 37.01], [0.6, -0.77, 36.4], [13.9, -0.38, 35.89], [5.22, -5.15, 35.84], [12.21, 1.42, 35.28], [2.55, -3.93, 34.69], [16.9, -3.03, 34.67], [14.64, 1.32, 34.13], [1.56, 0.25, 33.5], [14.13, -1.82, 33.5], [3.36, -2.26, 32.85], [16.67, -1.9, 32.52], [13.2, 2.43, 32.32], [14.96, -0.14, 31.75], [5.3, -5.43, 31.23], [1.89, -1.12, 31.17], [3.59, -3.28, 30.57], [16.63, -2.16, 30.16]], "relaxed_positions_A": [[5.87, -3.42, 6.54], [3.92, -4.54, 8.43], [7.86, -4.53, 8.42], [7.87, -2.26, 9.87], [5.87, -5.68, 9.9], [5.9, -3.4, 11.35], [9.81, -3.41, 11.35], [7.86, -4.54, 13.48], [3.93, -4.54, 13.48], [5.89, -5.67, 15.65], [7.86, -2.27, 15.65], [9.82, -3.4, 17.1], [5.89, -3.4, 17.1], [7.86, -4.54, 18.56], [3.93, -4.54, 18.56], [7.86, -2.27, 20.73], [5.89, -5.67, 20.73], [5.9, -3.4, 22.88], [9.83, -3.41, 22.89], [3.93, -4.53, 24.33], [7.87, -4.53, 24.36], [7.85, -2.27, 25.77], [5.89, -5.67, 25.78], [5.82, -3.35, 27.71], [3.91, -0.01, 6.54], [1.96, -1.14, 8.43], [5.89, -1.13, 8.42], [5.9, 1.14, 9.87], [3.91, -2.28, 9.9], [3.94, 0.01, 11.35], [7.85, -0.0, 11.35], [5.89, -1.13, 13.48], [1.96, -1.13, 13.48], [3.93, -2.27, 15.65], [5.89, 1.13, 15.65], [7.86, 0.0, 17.1], [3.93, 0.0, 17.1], [5.89, -1.13, 18.56], [1.96, -1.13, 18.56], [5.89, 1.13, 20.73], [3.93, -2.27, 20.73], [3.92, 0.0, 22.89], [7.87, 0.0, 22.88], [1.94, -1.14, 24.36], [5.91, -1.12, 24.34], [5.88, 1.12, 25.79], [3.91, -2.26, 25.75], [3.88, -0.08, 27.83], [11.76, -0.01, 6.54], [9.81, -1.14, 8.43], [13.75, -1.13, 8.42], [13.76, 1.14, 9.87], [11.76, -2.28, 9.9], [11.79, 0.01, 11.35], [15.7, -0.0, 11.35], [13.75, -1.13, 13.48], [9.82, -1.13, 13.48], [11.78, -2.27, 15.65], [13.75, 1.13, 15.65], [15.71, 0.0, 17.1], [11.78, 0.0, 17.1], [13.75, -1.13, 18.56], [9.82, -1.13, 18.56], [13.75, 1.13, 20.73], [11.78, -2.27, 20.73], [11.78, -0.01, 22.87], [1.97, -3.39, 22.87], [9.8, -1.16, 24.36], [13.76, -1.12, 24.33], [13.73, 1.13, 25.76], [11.8, -2.27, 25.78], [11.72, -0.0, 27.76], [13.73, -3.42, 6.54], [11.78, -4.54, 8.43], [11.79, 2.27, 8.42], [15.72, -2.26, 9.87], [9.8, 1.12, 9.9], [13.76, -3.4, 11.35], [13.74, 3.4, 11.35], [11.78, 2.27, 13.48], [11.78, -4.54, 13.48], [9.82, 1.13, 15.65], [15.71, -2.27, 15.65], [17.68, -3.4, 17.1], [13.75, -3.4, 17.1], [11.78, 2.27, 18.56], [11.78, -4.54, 18.56], [15.71, -2.27, 20.73], [9.82, 1.13, 20.73], [13.73, -3.41, 22.88], [3.94, -6.8, 22.86], [11.76, -4.55, 24.38], [11.81, 2.27, 24.31], [15.75, -2.25, 25.71], [9.83, 1.13, 25.75], [13.94, -3.39, 27.63], [11.2, 0.31, 43.93], [12.83, -1.4, 43.56], [12.21, -4.21, 42.98], [8.85, 0.12, 42.92], [10.59, -2.32, 42.4], [10.76, 2.45, 41.81], [11.35, 0.01, 41.6], [13.05, -2.47, 41.32], [9.11, -1.24, 40.63], [8.59, 1.22, 40.62], [10.9, -3.79, 40.03], [11.13, 1.16, 39.46], [11.62, -1.38, 39.44], [13.37, -3.87, 38.87], [8.94, -0.16, 38.3], [9.53, -2.63, 38.25], [7.29, 1.71, 37.76], [11.87, -2.75, 37.12], [11.35, -0.31, 37.09], [9.75, 1.5, 36.48], [9.3, -1.51, 35.97], [14.37, -2.88, 35.92], [7.61, 0.28, 35.34], [11.71, -1.65, 34.76], [12.29, -4.17, 34.74], [10.03, 0.19, 34.19], [10.69, 2.52, 33.58], [9.53, -2.96, 33.55], [12.52, 0.03, 32.91], [12.13, -2.99, 32.57], [8.58, 1.3, 32.36], [10.38, -1.28, 31.8], [14.52, -3.16, 31.27], [11.02, 1.14, 31.24], [12.79, -1.13, 30.74], [12.07, -3.41, 30.26], [6.62, -0.82, 43.93], [8.25, -2.54, 43.56], [7.62, -5.35, 42.98], [4.27, -1.02, 42.92], [6.0, -3.46, 42.4], [6.18, 1.31, 41.81], [6.77, -1.12, 41.6], [8.46, -3.61, 41.32], [4.53, -2.37, 40.63], [4.0, 0.08, 40.62], [6.32, -4.92, 40.03], [6.55, 0.02, 39.46], [7.04, -2.51, 39.44], [8.79, -5.01, 38.87], [4.36, -1.29, 38.3], [4.95, -3.77, 38.25], [2.71, 0.57, 37.76], [7.28, -3.88, 37.12], [6.76, -1.44, 37.09], [5.17, 0.37, 36.48], [4.72, -2.65, 35.97], [9.79, -4.02, 35.92], [3.02, -0.86, 35.34], [7.12, -2.78, 34.76], [7.7, -5.3, 34.73], [5.45, -0.94, 34.19], [6.11, 1.39, 33.57], [4.95, -4.09, 33.54], [7.93, -1.12, 32.9], [7.54, -4.12, 32.57], [4.0, 0.17, 32.36], [5.79, -2.42, 31.79], [9.92, -4.3, 31.26], [6.45, 0.0, 31.23], [8.2, -2.21, 30.67], [7.51, -4.51, 30.26], [2.03, -1.96, 43.93], [3.67, -3.67, 43.56], [16.79, -3.08, 42.98], [13.44, 1.25, 42.92], [15.17, -1.19, 42.4], [1.6, 0.18, 41.81], [2.19, -2.26, 41.6], [3.88, -4.74, 41.32], [13.69, -0.11, 40.63], [13.17, 2.35, 40.62], [15.49, -2.65, 40.03], [1.96, -1.11, 39.46], [2.46, -3.65, 39.44], [4.2, -6.14, 38.87], [13.53, 0.98, 38.3], [14.11, -1.5, 38.25], [11.87, 2.84, 37.76], [16.45, -1.62, 37.12], [2.18, -2.58, 37.09], [0.58, -0.76, 36.48], [13.89, -0.38, 35.97], [5.21, -5.15, 35.92], [12.19, 1.41, 35.34], [2.54, -3.92, 34.75], [16.87, -3.03, 34.72], [14.61, 1.33, 34.19], [1.53, 0.26, 33.57], [14.12, -1.82, 33.55], [3.35, -2.25, 32.9], [16.71, -1.86, 32.54], [13.17, 2.43, 32.36], [14.96, -0.15, 31.79], [5.34, -5.43, 31.25], [1.86, -1.13, 31.22], [3.6, -3.34, 30.67], [16.66, -2.22, 30.18]], "largest_force_eV_per_A": 0.051}, "notes_on_the_results": {"warnings": ["Alone, the slab of KLuS₂ has states deep in its gap, as a face that isn't fully reconstructed does. Its bare levels, the dipole and the work may therefore be far from a real surface's, and so may the line-up where the crystals hardly bond.", "The Fermi level has reached r²SCAN's own valence band, whose carriers hold it back, so the barriers are less sure. The edges are read just behind the relaxed atoms."]}, "run_times": ["structure search with the learned potential PET-MAD and D3 (204 atoms): 499 s on 16 vCPUs (AMD EPYC).", "r²SCAN+rVV10 potentials and edges of a bulk crystal in our DFT code (4 atoms): 3 s on 16 vCPUs (AMD EPYC).", "HSE06 band edges of a bulk crystal in our DFT code (4 atoms): 24 s on 16 vCPUs (AMD EPYC).", "r²SCAN+rVV10 relaxation of a slab in our DFT code, 7 runs (96 to 204 atoms): 327 to 15,576 s each on 16 vCPUs (AMD EPYC, Intel Xeon).", "r²SCAN+rVV10 single point of a slab in our DFT code, 3 runs (204 atoms): 1,024 to 1,323 s each on 60 vCPUs (AMD EPYC).", "r²SCAN+rVV10 single point of a slab in our DFT code (96 atoms): 395 s on 16 vCPUs (AMD EPYC).", "r²SCAN+rVV10 relaxation of a slab in our DFT code, 3 runs (108 atoms): 128 to 245 s each on 16 vCPUs (AMD EPYC).", "r²SCAN+rVV10 single point of a slab in our DFT code, 3 runs (108 atoms): 95 to 151 s each on 16 vCPUs (AMD EPYC, Intel Xeon)."]}